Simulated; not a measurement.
{"formula": "Ra2Te3", "space_group": "P-1", "property": "band gap", "method": {"name": "HSE06, without phonons or spin–orbit coupling, but for the values that name the coupling", "program": "dft", "known_error": "In our tests on 150 semiconductors to which it gave 1 to 4 eV, HSE06 missed the measured gap by 0.3 eV on average, and was up to about 1 eV too narrow in ionic ones."}, "notes": ["HSE06's band edges were sought on its k-mesh, at points where the ground state's bands lie at or near their edges, and where its own levels pointed to a narrower gap. So a place that symmetry doesn't fix is usually taken from those bands, and is only rough.", "The change that spin–orbit coupling makes to the gap is from HSE06 made self-consistent with it.", "In our tests on 16 gaps under 4 eV, HSE06 with the coupling was 0.2 eV narrower than measured on average, and it can be 1 eV narrower in an ionic crystal.", "Coordinates of k are in the reciprocal axes of the conventional cell.", "The remaining notes are on the crystal's structure and ground state.", "The crystal's structure is within 0.1 Å of space group C2/m.", "Nearly all the compounds of Ra from which the hull is built are copies of like elements' compounds, so a missing competing phase is likelier than usual."], "values": {"band_gap_eV": 1.61, "gap_type": "indirect", "valence_top_at": "zone-boundary point k = (0.5, 0, 0)", "conduction_bottom_at": "near k = (0.18, 0.12, −0.17)", "least_direct_gap_eV": 1.69, "least_direct_gap_at": "zone-boundary point k = (0.5, 0, 0)", "band_gap_with_spin_orbit_eV": 1.56, "least_direct_gap_with_spin_orbit_eV": 1.63}, "structure": {"cell": {"a": 5.666, "b": 5.701, "c": 7.312, "alpha": 81.29, "beta": 80.99, "gamma": 73.08}, "sites": [["Ra", "2i", 0.3169, 0.3142, 0.2289], ["Te", "1a", 0, 0, 0], ["Te", "2i", 0.2987, 0.2991, 0.7204]], "relaxed_in": "r²SCAN+rVV10", "starting_structure": "a guess, made by putting other elements into another crystal's structure, with its cell estimated from like compounds, by learned potentials and a fit to DFT's volumes"}, "ground_state": {"method": "r²SCAN+rVV10", "program": "dft", "energy_above_hull_meV_per_atom": 65, "band_gap_eV": 1.2, "band_gap_with_spin_orbit_eV": 1.17, "magnetic_order": "none"}, "run_times": {"this_property": ["HSE06 single point with band energies, 2 runs (5 atoms): 15 s (18 k-points, bands at 2 k-points) and 71 s (80 k-points, bands at 5 k-points) on 16 vCPUs (Intel Xeon).", "HSE06+SOC single point with band energies (5 atoms, 18 k-points, bands at 2 k-points): 8.7 min on 32 vCPUs (Intel Xeon).", "Together these used 5.0 vCPU-hours."]}}